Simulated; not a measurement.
{"subject": "The ideal tensile strength of the Σ5 (310)[001] symmetric tilt boundary of Cu (fcc), with Ti in place of Cu", "series": ["Tensile strength of the Σ5 (310)[001] symmetric tilt boundary of Cu (fcc) with guests, at 4.9 atoms per nm²", "Tensile strength of grain boundaries of Cu (fcc) with Ti"], "method": "Plane-wave PAW DFT in VASP 6.6.1 (our patched build, which its runs name), at 0 K, without vibrations or spin–orbit coupling. A periodic bicrystal is stretched along its boundaries' normal, with its width held at the bulk's and no shear strain, and its atoms are relaxed at each step. The strength is the highest normal stress on that path. r²SCAN, PBEsol and RPBE each have a path of their own, on their own lattice and with their own random shaking. The cell is too small for a crack or a dislocation to start locally, so this is an ideal strength, far above a real one. The cell has 40 sites, is 3.6 Å across at its narrowest, and has two equivalent boundaries about 12 Å apart. Their starting form was proposed by a search on potentials, relaxed by DFT in our DFT code, and scaled to VASP's lattice. Strains count from that clean cell's height. Each boundary has one Ti atom for every 0.20 nm², started at the site that was lowest for it in a wider cell, though another may be lower at this coverage. Whether so much would gather there isn't tested. A large guest's path starts compressed, and that of a small one on a site may start stretched. The clean boundary is pulled in the same cell, which may be wider than its smallest repeat, and so weaker. The steps are of 3% strain, until the stress has fallen by a fifth, or for three steps after its highest. A bicrystal goes on past such a fall while it has slid more than it has opened, and for up to six steps after its highest while its stress is rising again. Two more, of 1.5% and 0.75%, then start from the highest point so far, and from any earlier peak that it fell a fifth from. Each step's start is shaken by 0.02 Å, and relaxed without symmetry, by an optimiser of ours, to 0.008 eV/Å, or until its stress is 30% under the highest. So a stress that is marked as not fully relaxed shows only where we stopped, and might have fallen to nothing. No test for saddles follows, and the highest point usually lies slightly past an instability. The datasets are Cu and Ti_sv, the cutoff is 450 eV, and the Gaussian smearing is 0.15 eV. The bicrystal's mesh is 8×5×1. Stresses are corrected for the basis's own (Pulay) stress, which was found from the bulk's energies, and is +0.9 GPa in r²SCAN. The k-points that are listed for the lattice's runs are counted before the crystal's symmetry reduced them. At each step the guests start with large parallel moments, from a rough run with a Hubbard U, which the path itself doesn't have.", "known_errors": "In our tests, other shaking and a finer k-mesh changed 15 strengths of six boundaries by a median 2%, but one by over 10% (Cu with Bi), and moved Cu's stresses before the peak by up to 9% of its strength, and Al's by about 5%. Merely rerunning an Ir boundary that rearranges changed its strength by up to 12%. Doubling the cell's narrow side lowered the strength of Mo's Σ5 (310) by 11%, and made the Σ3 (111) of Mo and W give way sooner too, but didn't change that of NiAl's Σ5 (310). A second code, our DFT code, with the unstretched cell's height and shear relaxed, gave seven r²SCAN strengths from 5% lower to 0.5% higher. ", "lab_check": "This sort passed its lab check, of the sign of a guest's effect in metals, but with no margin. By the median of two or three boundaries, r²SCAN had the right sign for 36 of 37 pairs of guest and metal that mechanical tests find embrittled, and for 4 of 6 that they find strengthened. Three of those six changes are within 2% of zero, and it wrongly has Th weaken Ir by about 30%. Two more pairs had too few values. Most of the measurements are loose, and the strengths' sizes are unchecked.", "the_clean_boundary": {"strain_percent_and_stress_GPa": {"r²SCAN": [[0.0, 1.0], [3.0, 5.9], [6.0, 10.0], [9.0, 12.5], [12.0, 15.1], [15.0, 17.3], [15.75, 17.5], [16.5, 10.7, "not fully relaxed"], [18.0, 11.9, "not fully relaxed"], [21.0, 11.5, "not fully relaxed"], [24.0, 10.8, "not fully relaxed"]], "PBEsol": [[0.0, 0.9], [3.0, 6.2], [6.0, 10.4], [9.0, 13.7], [12.0, 16.0], [15.0, 18.0], [16.5, 18.6], [17.25, 11.4, "not fully relaxed"], [18.0, 12.5, "not fully relaxed"]], "RPBE": [[0.0, 0.6], [3.0, 4.5], [6.0, 7.5], [9.0, 9.6], [12.0, 11.4], [15.0, 12.7], [15.75, 12.6], [16.5, 8.4, "not fully relaxed"], [18.0, 8.3, "not fully relaxed"]]}, "strength_GPa": {"r²SCAN": 17.5, "PBEsol": 18.6, "RPBE": 12.7}, "r²SCAN_at_the_highest_stress": {"mean_sideways_stress_GPa": 12.2, "shear_stress_on_the_plane_GPa": 0.0}, "r²SCAN_structures": {"most_stretched_bond": {"atoms": "Cu–Cu", "length_A": {"at_0_percent": 2.89, "at_the_highest_stress": 4.15}, "its_nearer_atom_from_a_boundary_A": 0.0}, "roomiest_hole": {"at_0_percent": {"radius_to_the_nearest_nucleus_A": 2.0, "that_atom's_first_distance_from_a_boundary_A": 2}, "at_the_highest_stress": {"radius_to_the_nearest_nucleus_A": 2.2, "that_atom's_first_distance_from_a_boundary_A": 1}, "at_24_percent_not_fully_relaxed": {"radius_to_the_nearest_nucleus_A": 3.0, "that_atom's_first_distance_from_a_boundary_A": 2}}, "largest_sideways_slip_between_neighbours_A": {"at_the_highest_stress": 0.2, "at_24_percent_not_fully_relaxed": 2.2}}}, "the_boundary_with_Ti": {"strain_percent_and_stress_GPa": {"r²SCAN": [[0.0, -1.3], [3.0, 4.2], [6.0, 9.0], [9.0, 13.1], [12.0, 16.3], [15.0, 18.6], [18.0, 20.1], [19.5, 20.3], [20.25, 20.3], [21.0, 14.2, "not fully relaxed"]], "PBEsol": [[0.0, -1.1], [3.0, 4.5], [6.0, 9.5], [9.0, 13.7], [12.0, 16.9], [15.0, 19.4], [18.0, 21.2], [21.0, 22.3], [22.5, 22.7], [23.25, 21.6], [24.0, 14.7, "not fully relaxed"]], "RPBE": [[0.0, -0.7], [3.0, 3.5], [6.0, 7.2], [9.0, 10.3], [12.0, 12.7], [15.0, 14.5], [18.0, 15.6], [21.0, 16.5], [21.75, 16.7], [22.5, 11.4, "not fully relaxed"], [24.0, 11.6, "not fully relaxed"]]}, "strength_GPa": {"r²SCAN": 20.3, "PBEsol": 22.7, "RPBE": 16.7}, "r²SCAN_at_the_highest_stress": {"mean_sideways_stress_GPa": 13.2, "shear_stress_on_the_plane_GPa": 0.0, "largest_moment_in_a_PAW_sphere_muB": 0.9}, "r²SCAN_structures": {"most_stretched_bond": {"atoms": "Cu–Ti", "length_A": {"at_0_percent": 2.91, "at_the_highest_stress": 3.9}, "its_nearer_atom_from_a_boundary_A": 0.0}, "roomiest_hole": {"at_0_percent": {"radius_to_the_nearest_nucleus_A": 2.0, "that_atom's_first_distance_from_a_boundary_A": 2}, "at_the_highest_stress": {"radius_to_the_nearest_nucleus_A": 2.2, "that_atom's_first_distance_from_a_boundary_A": 0}, "at_21_percent_not_fully_relaxed": {"radius_to_the_nearest_nucleus_A": 2.7, "that_atom's_first_distance_from_a_boundary_A": 0}}, "largest_sideways_slip_between_neighbours_A": {"at_the_highest_stress": 0.2, "at_21_percent_not_fully_relaxed": 1.2}}}, "result": {"strength_GPa": {"r²SCAN": 20.3, "PBEsol": 22.7, "RPBE": 16.7}, "change_from_the_clean_boundary_percent": {"r²SCAN": 16.1, "PBEsol": 22.5, "RPBE": 30.7}, "agreement": "The methods span 27% of the highest strength. In r²SCAN, PBEsol and RPBE it's stronger than the clean boundary."}, "structure": {"about": "The bicrystal at its highest stress, relaxed in r²SCAN, in Cartesian Å. Its boundaries began near 0.5 and 0.0 of its height.", "cell": [[3.583, 0.0, 0.0], [0.0, 5.665, 0.0], [0.0, 0.0, 28.035]], "atoms": ["Cu 0.91 1.02 -0.07", "Cu 0.91 3.00 1.49", "Cu 2.70 1.29 2.04", "Cu 0.91 5.29 2.59", "Cu 2.70 3.61 3.35", "Cu 0.91 1.90 4.02", "Cu 2.70 0.22 4.67", "Cu 0.91 4.19 5.33", "Cu 2.70 2.50 5.99", "Cu 0.91 0.80 6.64", "Cu 2.70 4.77 7.32", "Cu 0.91 3.08 7.97", "Cu 2.70 1.38 8.62", "Cu 0.91 5.36 9.30", "Cu 2.70 3.67 9.95", "Cu 0.91 1.98 10.57", "Cu 2.70 0.27 11.29", "Cu 0.91 4.24 11.92", "Cu 2.70 2.48 12.54", "Cu 2.70 4.64 13.95", "Cu 2.70 2.67 15.53", "Cu 0.91 4.38 16.08", "Cu 2.70 0.38 16.63", "Cu 0.91 2.06 17.40", "Cu 2.70 3.77 18.07", "Cu 0.91 5.45 18.72", "Cu 2.70 1.48 19.38", "Cu 0.91 3.17 20.03", "Cu 2.70 4.87 20.69", "Cu 0.91 0.89 21.36", "Cu 2.70 2.59 22.01", "Cu 0.91 4.28 22.67", "Cu 2.70 0.31 23.34", "Cu 0.91 1.99 23.99", "Cu 2.70 3.69 24.61", "Cu 0.91 5.39 25.35", "Cu 2.70 1.42 25.96", "Cu 0.91 3.18 26.58", "Ti 0.91 1.01 14.35", "Ti 2.70 4.66 28.34"]}, "run_times": ["r²SCAN stresses of the perfect crystal, for its lattice, in VASP (1 atoms): 138 s on 16 vCPUs (AMD EPYC).", "PBEsol stresses of the perfect crystal, for its lattice, in VASP (1 atoms): 50 s on 16 vCPUs (AMD EPYC).", "RPBE stresses of the perfect crystal, for its lattice, in VASP (1 atoms): 86 s on 16 vCPUs (AMD EPYC).", "r²SCAN relaxation in VASP, 21 runs (40 atoms): 963 to 18,503 s each on 32 vCPUs (AMD EPYC, Intel Xeon).", "PBEsol relaxation in VASP, 20 runs (40 atoms): 345 to 6,470 s each on 32 vCPUs (AMD EPYC, Intel Xeon).", "RPBE relaxation in VASP, 20 runs (40 atoms): 759 to 13,503 s each on 32 vCPUs (AMD EPYC, Intel Xeon)."]}